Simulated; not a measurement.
{"series": "Mo clusters on bare tetragonal W₂N(001), of the β-Mo₂N type", "what_changes": "the number of atoms", "about": "These values are gathered from the members' own records, and the series may have further members that aren't given here. A pair of members is compared in the methods that have both. The methods disagree on it if two put it in opposite orders, each by more than any stated margin, and it's otherwise too close to tell if one is within that margin. Signs are counted likewise. A percentage is null where the mean size is within the margin. Agreement between methods doesn't show that they're right.", "quantities": [{"quantity": "binding of the last atom, against a lone adatom, in eV", "methods_and_checks": ["Slab DFT in our DFT code, on the lowest flat and heaped clusters that a search with learned potentials and DFT found. Each semilocal method relaxed those, and any hybrid's or VASP's values are single points. A positive binding is a gain. One that breaks or much stretches a bond of the slab counts as reacted, and is used only where no other was found, or where most clusters react. A cluster is heaped if an atom sits on top of others, or stands over 1.2 Å above one and clearly further from the slab, so an upright one counts. Any other is called flat, and can be tilted, puckered or even three-dimensional. Either may be a saddle. This method missed our own marks against measurements. In r²SCAN+rVV10, dimers' binding on metals had a median error of 47% (0.09 eV; always guessing the measured median gives 34%), too strong in 6 of 14, with the right sign in 10 of 11 changes over 0.1 eV. Lone atoms' binding, nearly all on metals, had a median error of 26% (0.53 eV; always guessing the measured median gives 15%), too strong in 21 of 26, with the right sign in 48 of 62 changes over 0.1 eV. Whether the flat cluster of six is the lower gave the observed wetting in 50 of 59 pairs, and wrongly said 'wets' in 9 and 'does not wet' in 0, while guessing that metals alone are wetted gets 50. No nitride, silica or passivated face was among these. The search can miss a form's lowest cluster, and the slab, its mesh or a sheet's cell can be too small. A search of twice the effort from another seed, on 25 random pairs whose surface mostly stays intact, ended over 0.1 eV lower for 8 of 129 structures and as much higher for 1 (by at most 1.2 eV, or 11% of that one's binding against free atoms). It found 6 forms that the first hadn't, and missed 3. With a denser mesh (and a metal one layer thicker) or a wider sheet, the binding per atom of 12 clusters of four against free atoms moved by at most 0.09 eV (2%). Heaped less flat moved by at most 0.11 eV (10% of its mean size), but for one case whose new search missed the lowest heap, by 2.0 eV."], "members": [{"member": "2 atoms", "note": "A reacted structure lies 2.3 eV lower in PBEsol. Its own record lists doubts.", "PBEsol": 0.4, "r²SCAN+rVV10": 0.45, "RPBE": 0.45}, {"member": "3 atoms", "note": "A reacted structure lies 1.7 eV lower in PBEsol. Its own record lists doubts.", "PBEsol": 1.18, "r²SCAN+rVV10": 1.16, "RPBE": 0.93}, {"member": "4 atoms", "note": "A reacted structure lies 2.0 eV lower in PBEsol. Its own record lists doubts.", "PBEsol": 1.28, "r²SCAN+rVV10": 1.06, "RPBE": 1.32}, {"member": "5 atoms", "note": "A reacted structure lies 2.2 eV lower in PBEsol. Its own record lists doubts.", "PBEsol": 0.79, "r²SCAN+rVV10": 0.93, "RPBE": 0.8}, {"member": "6 atoms", "note": "A reacted structure lies 1.5 eV lower in PBEsol. Its own record lists doubts.", "PBEsol": 0.98, "r²SCAN+rVV10": 0.99, "RPBE": 0.87}], "agreement": {"margin": 0.05, "all methods": {"on_each_member's_sign": {"agree": 5, "disagree": 0}, "on_each_pair's_order": {"agree": 9, "disagree": 1}}, "r²SCAN+rVV10 against PBEsol": {"on_each_member's_sign": {"agree": 5, "disagree": 0}, "on_each_pair's_order": {"agree": 9, "disagree": 1}, "mean_difference": -0.008, "mean_absolute_difference_as_percent_of_the_mean_size": 9.5, "mean_absolute_difference_in_changes_between_members_as_percent_of_their_mean_size": 36.7}, "RPBE against PBEsol": {"on_each_member's_sign": {"agree": 5, "disagree": 0}, "on_each_pair's_order": {"agree": 10, "disagree": 0}, "mean_difference": -0.052, "mean_absolute_difference_as_percent_of_the_mean_size": 9.9, "mean_absolute_difference_in_changes_between_members_as_percent_of_their_mean_size": 34.9}}}, {"quantity": "energy per atom over the bulk metal, in eV", "methods_and_checks": ["Slab DFT in our DFT code, on the lowest flat and heaped clusters that a search with learned potentials and DFT found. Each semilocal method relaxed those, and any hybrid's or VASP's values are single points. A positive binding is a gain. One that breaks or much stretches a bond of the slab counts as reacted, and is used only where no other was found, or where most clusters react. A cluster is heaped if an atom sits on top of others, or stands over 1.2 Å above one and clearly further from the slab, so an upright one counts. Any other is called flat, and can be tilted, puckered or even three-dimensional. Either may be a saddle. This method missed our own marks against measurements. In r²SCAN+rVV10, dimers' binding on metals had a median error of 47% (0.09 eV; always guessing the measured median gives 34%), too strong in 6 of 14, with the right sign in 10 of 11 changes over 0.1 eV. Lone atoms' binding, nearly all on metals, had a median error of 26% (0.53 eV; always guessing the measured median gives 15%), too strong in 21 of 26, with the right sign in 48 of 62 changes over 0.1 eV. Whether the flat cluster of six is the lower gave the observed wetting in 50 of 59 pairs, and wrongly said 'wets' in 9 and 'does not wet' in 0, while guessing that metals alone are wetted gets 50. No nitride, silica or passivated face was among these. The search can miss a form's lowest cluster, and the slab, its mesh or a sheet's cell can be too small. A search of twice the effort from another seed, on 25 random pairs whose surface mostly stays intact, ended over 0.1 eV lower for 8 of 129 structures and as much higher for 1 (by at most 1.2 eV, or 11% of that one's binding against free atoms). It found 6 forms that the first hadn't, and missed 3. With a denser mesh (and a metal one layer thicker) or a wider sheet, the binding per atom of 12 clusters of four against free atoms moved by at most 0.09 eV (2%). Heaped less flat moved by at most 0.11 eV (10% of its mean size), but for one case whose new search missed the lowest heap, by 2.0 eV."], "members": [{"member": "2 atoms", "note": "A reacted structure lies 2.3 eV lower in PBEsol. Its own record lists doubts.", "PBEsol": 1.67, "r²SCAN+rVV10": 1.59, "RPBE": 1.61}, {"member": "3 atoms", "note": "A reacted structure lies 1.7 eV lower in PBEsol. Its own record lists doubts.", "PBEsol": 1.35, "r²SCAN+rVV10": 1.28, "RPBE": 1.37}, {"member": "4 atoms", "note": "A reacted structure lies 2.0 eV lower in PBEsol. Its own record lists doubts.", "PBEsol": 1.16, "r²SCAN+rVV10": 1.15, "RPBE": 1.15}, {"member": "5 atoms", "note": "A reacted structure lies 2.2 eV lower in PBEsol. Its own record lists doubts.", "PBEsol": 1.15, "r²SCAN+rVV10": 1.09, "RPBE": 1.13}, {"member": "6 atoms", "note": "A reacted structure lies 1.5 eV lower in PBEsol. Its own record lists doubts.", "PBEsol": 1.1, "r²SCAN+rVV10": 1.05, "RPBE": 1.1}], "agreement": {"margin": 0.04, "all methods": {"on_each_member's_sign": {"agree": 5, "disagree": 0}, "on_each_pair's_order": {"agree": 8, "disagree": 0, "too_close_to_tell": 2}}, "r²SCAN+rVV10 against PBEsol": {"on_each_member's_sign": {"agree": 5, "disagree": 0}, "on_each_pair's_order": {"agree": 8, "disagree": 0, "too_close_to_tell": 2}, "mean_difference": -0.054, "mean_absolute_difference_as_percent_of_the_mean_size": 4.2, "mean_absolute_difference_in_changes_between_members_as_percent_of_their_mean_size": 11.9}, "RPBE against PBEsol": {"on_each_member's_sign": {"agree": 5, "disagree": 0}, "on_each_pair's_order": {"agree": 8, "disagree": 0, "too_close_to_tell": 2}, "mean_difference": -0.014, "mean_absolute_difference_as_percent_of_the_mean_size": 1.7, "mean_absolute_difference_in_changes_between_members_as_percent_of_their_mean_size": 13.4}}}, {"quantity": "heaped less flat, for the whole cluster (positive if flat is lower), in eV", "methods_and_checks": ["Slab DFT in our DFT code, on the lowest flat and heaped clusters that a search with learned potentials and DFT found. Each semilocal method relaxed those, and any hybrid's or VASP's values are single points. A positive binding is a gain. One that breaks or much stretches a bond of the slab counts as reacted, and is used only where no other was found, or where most clusters react. A cluster is heaped if an atom sits on top of others, or stands over 1.2 Å above one and clearly further from the slab, so an upright one counts. Any other is called flat, and can be tilted, puckered or even three-dimensional. Either may be a saddle. This method missed our own marks against measurements. In r²SCAN+rVV10, dimers' binding on metals had a median error of 47% (0.09 eV; always guessing the measured median gives 34%), too strong in 6 of 14, with the right sign in 10 of 11 changes over 0.1 eV. Lone atoms' binding, nearly all on metals, had a median error of 26% (0.53 eV; always guessing the measured median gives 15%), too strong in 21 of 26, with the right sign in 48 of 62 changes over 0.1 eV. Whether the flat cluster of six is the lower gave the observed wetting in 50 of 59 pairs, and wrongly said 'wets' in 9 and 'does not wet' in 0, while guessing that metals alone are wetted gets 50. No nitride, silica or passivated face was among these. The search can miss a form's lowest cluster, and the slab, its mesh or a sheet's cell can be too small. A search of twice the effort from another seed, on 25 random pairs whose surface mostly stays intact, ended over 0.1 eV lower for 8 of 129 structures and as much higher for 1 (by at most 1.2 eV, or 11% of that one's binding against free atoms). It found 6 forms that the first hadn't, and missed 3. With a denser mesh (and a metal one layer thicker) or a wider sheet, the binding per atom of 12 clusters of four against free atoms moved by at most 0.09 eV (2%). Heaped less flat moved by at most 0.11 eV (10% of its mean size), but for one case whose new search missed the lowest heap, by 2.0 eV."], "members": [{"member": "4 atoms", "note": "A reacted structure lies 2.0 eV lower in PBEsol. Its own record lists doubts.", "PBEsol": 1.75, "r²SCAN+rVV10": 1.7, "RPBE": 1.27}, {"member": "5 atoms", "note": "A reacted structure lies 2.2 eV lower in PBEsol. Its own record lists doubts.", "PBEsol": 0.16, "r²SCAN+rVV10": 0.31, "RPBE": -0.14}, {"member": "6 atoms", "note": "A reacted structure lies 1.5 eV lower in PBEsol. Its own record lists doubts.", "PBEsol": 0.07, "r²SCAN+rVV10": 0.28, "RPBE": -0.14}], "agreement": {"margin": 0.05, "all methods": {"on_each_member's_sign": {"agree": 1, "disagree": 2}, "on_each_pair's_order": {"agree": 2, "disagree": 0, "too_close_to_tell": 1}}, "r²SCAN+rVV10 against PBEsol": {"on_each_member's_sign": {"agree": 3, "disagree": 0}, "on_each_pair's_order": {"agree": 2, "disagree": 0, "too_close_to_tell": 1}, "mean_difference": 0.103, "mean_absolute_difference_as_percent_of_the_mean_size": 20.7, "mean_absolute_difference_in_changes_between_members_as_percent_of_their_mean_size": 15.5}, "RPBE against PBEsol": {"on_each_member's_sign": {"agree": 1, "disagree": 2}, "on_each_pair's_order": {"agree": 2, "disagree": 0, "too_close_to_tell": 1}, "mean_difference": -0.33, "mean_absolute_difference_as_percent_of_the_mean_size": 50.0, "mean_absolute_difference_in_changes_between_members_as_percent_of_their_mean_size": 16.1}}}]}